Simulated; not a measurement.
{"material": "P-4m2 InGaAs₂(100) [zincblende (110)] on I4/mmm Rb₂CaH₄(001)", "family": "junctions of semiconductors and insulators", "design": {"substrate": "Rb2CaH4", "film": "InGaAs2", "fit": 1}, "method": "One abrupt interface between two stoichiometric slabs in vacuum, at 0 K, with the film strained to the substrate. Indices are on the axes of each space group's standard setting. Each crystal was relaxed beforehand in r²SCAN+rVV10 in VASP. The learned potential PET-MAD ranked its faces and endings, and with D3 chose the arrangement, and but for magnetic metals and some other magnets set the film's thinning and inner displacements and each slab's far face, which DFT holds as they are. r²SCAN+rVV10 in our DFT code (PAW, 480 eV, dipole correction) relaxed up to 6 Å on each side of the interface, and the same atoms of each slab alone, for up to three pairs of endings. The values are those of the pair with the highest work of separation less the cost of its two cuts, which is the potential's less what the bare slabs gain in DFT. Band edges are those of the unstrained bulk crystals in HSE06, plus any spin–orbit shift from r²SCAN in VASP, lined up by the atoms' potentials in each slab's middle, and followed to the interface along any field there.", "check_against_measurements": {"summary": "The valence offsets were compared with published measurements on 103 pairs, whatever face was measured, and the conduction offsets on 40, many of them derived from measured gaps. They were 0.91 and 0.93 eV off (root mean square). Half of the valence offsets were within 0.38 eV, but 19 missed by over 1 eV, and the worst by 3.9 eV. Sorted afterwards, those with a face that is said to be made neutral by a partly filled plane, or with a warning of a field, did no better than predicting no change, and those with a gap of over 6 eV were about 1.2 eV off. The work and the dipole are unchecked. About a fifth of the library was added after this comparison: most of its magnets, ordered alloys and semimetals, every crystal of over 24 atoms, and those with Pr, Nd or a noble gas.", "properties": {"valence offset": {"bar": "missed, with a mean error in a change of 0.92 eV, against a bar of 0.35 and 1.76 for predicting no change", "least_change_taken_as_resolved": "0.95 eV"}, "conduction offset": {"bar": "missed, with a mean error in a change of 0.70 eV, against a bar of 0.35 and 1.42 for predicting no change", "least_change_taken_as_resolved": "0.95 eV"}}}, "known_limit": "Our DFT code often warns that a k-mesh, which is shifted off Γ, lacks the crystal's symmetry. For 107 bulk crystals with that warning, the HSE06 gaps were within 0.1 eV of VASP's. Its effect on the slabs is untested.", "warnings": ["Under this face, InGaAs₂'s ordered cell has planes with unlike shares of In and Ga, where a random alloy's are alike. So its bare levels and the values belong to this ordering and ending, and needn't be the alloy's.", "InGaAs₂ is a small ordered cell, which stands for a crystal whose mixed atoms are usually disordered. Its gap and band edges may differ from a random one's by a few tenths of an eV.", "Nothing tests how far the two crystals would react in time, or whether this interface could be grown. Other faces, endings or oxygen contents can give very different values."], "caution": "Some of these results are doubtful; see the notes after them.", "substrate": {"formula": "Rb2CaH4", "space_group": "I4/mmm", "lattice_lengths_A": [4.459, 4.459, 14.713], "face": "(001)", "cells_in_the_ending": 1, "outer_planes_before_relaxing": "RbH, CaH₂ at 2.3 Å", "on_the_relaxed_bare_face": "each element's outermost atom lies at a depth of 0.0 Å for H, 0.1 Å for Rb and 2.3 Å for Ca", "hse06_gap_eV": 4.43, "r2scan_rvv10_gap_without_spin_orbit_coupling_eV": 3.72, "spin_orbit_coupling_included": true, "bare_ionisation_energy_eV": 4.64, "bare_electron_affinity_eV": 0.21}, "film": {"formula": "InGaAs2", "space_group": "P-4m2", "lattice_lengths_A": [4.129, 4.129, 5.929], "face": "(100)", "cells_in_the_ending": 1, "outer_planes_before_relaxing": "InAs, GaAs at 2.1 Å", "on_the_relaxed_bare_face": "each element's outermost atom lies at a depth of 0.0 Å for As, 0.7 Å for In and 2.2 Å for Ga", "note": "The lattice lengths are the unstrained crystal's, and the bare levels the strained film's.", "hse06_gap_eV": 0.56, "r2scan_rvv10_gap_without_spin_orbit_coupling_eV": 0.33, "spin_orbit_coupling_included": true, "bare_ionisation_energy_eV": 4.91, "bare_electron_affinity_eV": 4.36}, "fit": "5 cells of InGaAs₂(100) on 6 of Rb₂CaH₄(001), with [02-1] along [2-10], in 119.3 Å² and 246 atoms; the film is strained by +0.9% and −3.4% in the plane and +0.5% along its normal", "values": {"valence_offset_eV": 2.15, "conduction_offset_eV": -1.71, "work_of_separation_J_per_m2": 0.41, "shortest_distance_across_A": 1.8, "interface_dipole_eV": 2.43, "alignment": "straddling (type I), with the lower conduction edge in InGaAs₂ and the higher valence edge in InGaAs₂"}, "standard_errors": {}, "definitions": {"valence_offset_eV": "The film's valence edge less the substrate's.", "conduction_offset_eV": "The film's conduction edge less the substrate's.", "work_of_separation_J_per_m2": "The energy to part the interface into two relaxed slabs, with the film still strained.", "shortest_distance_across_A": "The shortest distance between an atom of the substrate and one of the film.", "interface_dipole_eV": "How far joining raises the film's levels against the substrate's, from where a common vacuum level puts them."}, "search": ["the learned potential PET-MAD, with D3's dispersion, relaxed 32 placings of 2 pairs of endings, and has a work of separation of 0.42 J/m² for this one", "Rb₂CaH₄ ends, before relaxing and in one cell of its face, in RbH, CaH₂ at 2.3 Å", "InGaAs₂ ends, before relaxing and in one cell of its face, in InAs, GaAs at 2.1 Å", "InGaAs₂'s indices are on its ordered cell's axes, and its (100) is the (110) face of its parent zincblende"], "other_endings": ["in the same DFT with InGaAs₂ ending in GaAs, InAs at 2.1 Å, which ranks 0.25 J/m² behind: valence offset +0.16 eV, conduction offset −3.71 eV, dipole +0.66 eV and work of separation 0.17 J/m², with a bare ionisation energy of 5.14 eV for InGaAs₂ and As–H nearest across (its joined cell's furthest atom, of Ga, moved 0.67 Å)"], "bonding": "shortest distance across 1.80 Å (In–H, the film's atom first); contacts within 1.17 times their covalent radii and 0.7 Å of both atoms' shortest: In–H 1.7 per nm² at 1.80–1.83 Å, As–Rb 7.5 per nm² at 3.27–3.85 Å, In–Rb 2.5 per nm² at 3.70–4.16 Å", "structure": {"cell_A": [[4.459, 8.918, 0.0], [-8.918, 8.918, 0.0], [0.0, 0.0, 60.48]], "symbols": "H Rb Ca H H Rb H H Rb Ca H H Rb H H Rb Ca H H Rb H H Rb Ca H H Rb H H Rb Ca H H Rb H H Rb Ca H H Rb H H Rb Ca H H Rb H H Rb Ca H H Rb H H Rb Ca H H Rb H H Rb Ca H H Rb H H Rb Ca H H Rb H H Rb Ca H H Rb H H Rb Ca H H Rb H H Rb Ca H H Rb H H Rb Ca H H Rb H H Rb Ca H H Rb H H Rb Ca H H Rb H H Rb Ca H H Rb H Ga As In As Ga As In As Ga As In As Ga As In As Ga As In As Ga As In As Ga As In As Ga As In As Ga As In As Ga As In As Ga As In As Ga As In As Ga As In As Ga As In As Ga As In As Ga As In As Ga As In As Ga As In As Ga As In As Ga As In As Ga As In As Ga As In As Ga As In As Ga As In As Ga As In As Ga As In As Ga As In As Ga As In As Ga As In As Ga As In As", "substrate_atoms": 126, "positions_from_the_learned_potential_A": [[0.0, 13.37, 7.46], [-2.23, 6.68, 7.56], [-0.0, 8.92, 9.76], [-2.23, 8.92, 9.77], [0.0, 6.69, 9.78], [-2.23, 6.69, 11.93], [-0.0, 8.92, 12.05], [-2.23, 6.69, 14.8], [-4.46, 4.46, 14.93], [-2.23, 6.69, 17.11], [-0.0, 6.69, 17.11], [-2.23, 8.92, 17.11], [-0.0, 8.92, 19.29], [-2.23, 6.69, 19.41], [-4.46, 4.46, 22.16], [-2.23, 6.69, 22.28], [0.02, 13.32, 24.46], [-2.2, 4.47, 24.32], [-4.47, 6.72, 24.59], [-2.27, 6.34, 26.68], [-1.64, 9.94, 28.14], [-4.46, 8.91, 7.46], [-2.23, 11.14, 7.56], [-0.0, 13.38, 9.76], [-2.23, 13.38, 9.77], [0.0, 11.15, 9.78], [-2.23, 11.15, 11.93], [-0.0, 13.38, 12.05], [-2.23, 11.15, 14.8], [-4.46, 8.92, 14.93], [-2.23, 11.15, 17.11], [-0.0, 11.15, 17.11], [-2.23, 13.38, 17.11], [-0.0, 13.38, 19.29], [-2.23, 11.15, 19.41], [-4.46, 8.92, 22.16], [-2.23, 11.15, 22.28], [-4.43, 8.93, 24.36], [-2.24, 8.79, 24.54], [-4.47, 11.12, 24.61], [-2.38, 12.2, 27.4], [-4.2, 4.27, 26.63], [-4.46, 13.37, 7.46], [-2.23, 15.6, 7.56], [-4.46, 8.92, 9.76], [-6.69, 8.92, 9.77], [-4.46, 6.69, 9.78], [-2.23, 15.61, 11.93], [-4.46, 8.92, 12.05], [-6.69, 6.69, 14.8], [-4.46, 13.38, 14.93], [-2.23, 15.61, 17.11], [-4.46, 6.69, 17.11], [-6.69, 8.92, 17.11], [-4.46, 8.92, 19.29], [-2.23, 15.61, 19.41], [-4.46, 13.38, 22.16], [-6.69, 6.69, 22.28], [-4.48, 13.41, 24.43], [-2.23, 13.43, 24.48], [-4.4, 15.62, 24.23], [-2.35, 15.7, 26.61], [-5.2, 8.69, 28.19], [-4.46, 17.83, 7.46], [-6.69, 11.14, 7.56], [-4.46, 13.38, 9.76], [2.23, 4.46, 9.77], [-4.46, 11.15, 9.78], [-6.69, 11.15, 11.93], [-4.46, 13.38, 12.05], [-6.69, 11.15, 14.8], [-8.92, 8.92, 14.93], [-6.69, 11.15, 17.11], [-4.46, 11.15, 17.11], [2.23, 4.46, 17.11], [-4.46, 13.38, 19.29], [-6.69, 11.15, 19.41], [-8.92, 8.92, 22.16], [-6.69, 11.15, 22.28], [4.44, 8.9, 24.45], [-6.64, 8.92, 24.51], [-0.01, 2.23, 24.45], [-6.75, 11.17, 26.85], [-4.54, 13.73, 26.6], [0.0, 4.45, 7.46], [2.23, 6.68, 7.56], [4.46, 8.92, 9.76], [2.23, 8.92, 9.77], [-4.46, 15.61, 9.78], [2.23, 6.69, 11.93], [4.46, 8.92, 12.05], [2.23, 6.69, 14.8], [0.0, 4.46, 14.93], [2.23, 6.69, 17.11], [-4.46, 15.61, 17.11], [2.23, 8.92, 17.11], [4.46, 8.92, 19.29], [2.23, 6.69, 19.41], [0.0, 4.46, 22.16], [2.23, 6.69, 22.28], [0.04, 4.47, 24.45], [-6.69, 13.34, 24.31], [-0.01, 6.74, 24.55], [2.33, 6.58, 27.11], [-4.43, 17.69, 26.65], [0.0, 8.91, 7.46], [2.23, 11.14, 7.56], [-0.0, 4.46, 9.76], [-2.23, 4.46, 9.77], [0.0, 2.23, 9.78], [2.23, 11.15, 11.93], [-0.0, 4.46, 12.05], [-2.23, 2.23, 14.8], [0.0, 8.92, 14.93], [2.23, 11.15, 17.11], [-0.0, 2.23, 17.11], [-2.23, 4.46, 17.11], [-0.0, 4.46, 19.29], [2.23, 11.15, 19.41], [0.0, 8.92, 22.16], [-2.23, 2.23, 22.28], [-0.04, 8.94, 24.35], [2.15, 8.96, 24.6], [-0.01, 11.1, 24.31], [-1.98, 2.19, 26.77], [0.08, 4.46, 26.72], [-7.9, 9.38, 52.22], [-5.62, 9.27, 53.02], [-4.98, 7.99, 50.78], [0.23, 2.04, 50.56], [-8.07, 9.72, 48.52], [-5.65, 9.34, 48.59], [-4.97, 7.96, 46.48], [0.23, 2.02, 46.48], [-8.08, 9.74, 44.4], [-5.67, 9.38, 44.4], [-4.97, 7.96, 42.33], [0.23, 2.02, 42.33], [-8.08, 9.74, 40.26], [-5.67, 9.38, 40.26], [-4.97, 7.96, 38.18], [0.23, 2.02, 38.18], [-8.08, 9.74, 36.11], [-5.67, 9.38, 36.11], [-4.99, 7.98, 33.99], [0.25, 2.02, 34.04], [-8.04, 9.75, 31.94], [-5.64, 9.36, 31.87], [-4.82, 7.93, 29.81], [0.26, 1.88, 29.78], [-1.66, 5.81, 52.22], [0.62, 5.7, 53.02], [1.26, 4.42, 50.78], [-2.45, 7.39, 50.56], [-1.83, 6.15, 48.52], [0.59, 5.77, 48.59], [1.27, 4.39, 46.48], [-2.44, 7.37, 46.48], [-1.83, 6.17, 44.4], [0.58, 5.81, 44.4], [1.27, 4.39, 42.33], [-2.44, 7.37, 42.33], [-1.83, 6.17, 40.26], [0.58, 5.81, 40.26], [1.27, 4.39, 38.18], [-2.44, 7.37, 38.18], [-1.83, 6.17, 36.11], [0.58, 5.81, 36.11], [1.32, 4.39, 34.07], [-2.46, 7.41, 34.09], [-1.91, 6.24, 32.03], [0.52, 5.86, 32.04], [1.38, 4.08, 30.43], [-2.36, 7.11, 29.87], [-4.34, 11.16, 52.22], [-2.05, 11.05, 53.02], [-1.41, 9.77, 50.78], [-5.13, 12.74, 50.56], [-4.51, 11.5, 48.52], [-2.09, 11.12, 48.59], [-1.4, 9.74, 46.48], [-5.12, 12.72, 46.48], [-4.51, 11.52, 44.4], [-2.1, 11.16, 44.4], [-1.4, 9.74, 42.33], [-5.12, 12.72, 42.33], [-4.51, 11.52, 40.26], [-2.1, 11.16, 40.26], [-1.4, 9.74, 38.18], [-5.12, 12.72, 38.18], [-4.51, 11.52, 36.11], [-2.1, 11.16, 36.11], [-1.43, 9.8, 33.96], [-5.08, 12.7, 34.02], [-4.5, 11.51, 31.9], [-2.08, 11.11, 31.78], [-1.3, 9.45, 29.83], [-5.1, 12.64, 29.75], [1.91, 7.6, 52.22], [-4.73, 16.4, 53.02], [-4.09, 15.12, 50.78], [1.12, 9.17, 50.56], [1.74, 7.93, 48.52], [-4.76, 16.47, 48.59], [-4.08, 15.09, 46.48], [1.12, 9.15, 46.48], [1.73, 7.96, 44.4], [-4.77, 16.51, 44.4], [-4.08, 15.09, 42.33], [1.12, 9.15, 42.33], [1.73, 7.96, 40.26], [-4.77, 16.51, 40.26], [-4.08, 15.09, 38.18], [1.12, 9.15, 38.18], [1.73, 7.96, 36.11], [-4.77, 16.51, 36.11], [-4.06, 15.08, 34.07], [1.1, 9.14, 34.04], [1.7, 8.0, 31.93], [-4.8, 16.55, 32.02], [-3.87, 14.8, 30.39], [1.26, 8.97, 29.73], [-0.77, 12.95, 52.22], [-2.94, 3.92, 53.02], [-2.3, 2.64, 50.78], [-1.56, 14.52, 50.56], [-0.94, 13.28, 48.52], [-2.98, 3.99, 48.59], [-2.29, 2.61, 46.48], [-1.55, 14.51, 46.48], [-0.94, 13.31, 44.4], [-2.99, 4.02, 44.4], [-2.29, 2.61, 42.33], [-1.55, 14.51, 42.33], [-0.94, 13.31, 40.26], [-2.99, 4.02, 40.26], [-2.29, 2.61, 38.18], [-1.55, 14.51, 38.18], [-0.94, 13.31, 36.11], [-2.99, 4.02, 36.11], [-2.28, 2.57, 34.09], [-1.54, 14.5, 34.03], [-1.0, 13.31, 31.92], [-3.04, 4.06, 32.07], [-2.17, 2.26, 30.5], [-1.43, 14.45, 29.78]], "relaxed_positions_A": [[0.0, 13.37, 7.46], [-2.23, 6.68, 7.56], [-0.0, 8.92, 9.76], [-2.23, 8.92, 9.77], [0.0, 6.69, 9.78], [-2.23, 6.69, 11.93], [0.0, 8.92, 12.05], [-2.23, 6.69, 14.8], [-4.46, 4.46, 14.93], [-2.23, 6.69, 17.11], [0.0, 6.69, 17.11], [-2.23, 8.92, 17.11], [0.0, 8.92, 19.29], [-2.23, 6.69, 19.41], [-4.46, 4.46, 22.16], [-2.23, 6.69, 22.28], [0.01, 13.33, 24.46], [-2.2, 4.49, 24.34], [-4.47, 6.73, 24.6], [-2.25, 6.34, 26.71], [-1.64, 9.9, 28.14], [-4.46, 8.91, 7.46], [-2.23, 11.14, 7.56], [-0.0, 13.38, 9.76], [-2.23, 13.38, 9.77], [0.0, 11.15, 9.78], [-2.23, 11.15, 11.93], [0.0, 13.38, 12.05], [-2.23, 11.15, 14.8], [-4.46, 8.92, 14.93], [-2.23, 11.15, 17.11], [0.0, 11.15, 17.11], [-2.23, 13.38, 17.11], [0.0, 13.38, 19.29], [-2.23, 11.15, 19.41], [-4.46, 8.92, 22.16], [-2.23, 11.15, 22.28], [-4.43, 8.94, 24.39], [-2.24, 8.79, 24.53], [-4.45, 11.13, 24.63], [-2.39, 12.18, 27.35], [-4.21, 4.27, 26.64], [-4.46, 13.37, 7.46], [-2.23, 15.6, 7.56], [-4.46, 8.92, 9.76], [-6.69, 8.92, 9.77], [-4.46, 6.69, 9.78], [-2.23, 15.61, 11.93], [-4.46, 8.92, 12.05], [-6.69, 6.69, 14.8], [-4.46, 13.38, 14.93], [-2.23, 15.61, 17.11], [-4.46, 6.69, 17.11], [-6.69, 8.92, 17.11], [-4.46, 8.92, 19.29], [-2.23, 15.61, 19.41], [-4.46, 13.38, 22.16], [-6.69, 6.69, 22.28], [-4.48, 13.42, 24.43], [-2.23, 13.43, 24.47], [-4.42, 15.63, 24.23], [-2.38, 15.71, 26.64], [-5.16, 8.67, 28.2], [-4.46, 17.83, 7.46], [-6.69, 11.14, 7.56], [-4.46, 13.38, 9.76], [2.23, 4.46, 9.77], [-4.46, 11.15, 9.78], [-6.69, 11.15, 11.93], [-4.46, 13.38, 12.05], [-6.69, 11.15, 14.8], [-8.92, 8.92, 14.93], [-6.69, 11.15, 17.11], [-4.46, 11.15, 17.11], [2.23, 4.46, 17.11], [-4.46, 13.38, 19.29], [-6.69, 11.15, 19.41], [-8.92, 8.92, 22.16], [-6.69, 11.15, 22.28], [4.44, 8.91, 24.46], [-6.64, 8.93, 24.54], [-0.01, 2.23, 24.44], [-6.76, 11.18, 26.88], [-4.54, 13.75, 26.6], [0.0, 4.45, 7.46], [2.23, 6.68, 7.56], [4.46, 8.92, 9.76], [2.23, 8.92, 9.77], [-4.46, 15.61, 9.78], [2.23, 6.69, 11.93], [4.46, 8.92, 12.05], [2.23, 6.69, 14.8], [0.0, 4.46, 14.93], [2.23, 6.69, 17.11], [-4.46, 15.61, 17.11], [2.23, 8.92, 17.11], [4.46, 8.92, 19.29], [2.23, 6.69, 19.41], [0.0, 4.46, 22.16], [2.23, 6.69, 22.28], [0.04, 4.47, 24.46], [-6.69, 13.35, 24.3], [-0.01, 6.74, 24.58], [2.34, 6.62, 27.11], [-4.45, 17.71, 26.65], [0.0, 8.91, 7.46], [2.23, 11.14, 7.56], [-0.0, 4.46, 9.76], [-2.23, 4.46, 9.77], [0.0, 2.23, 9.78], [2.23, 11.15, 11.93], [0.0, 4.46, 12.05], [-2.23, 2.23, 14.8], [0.0, 8.92, 14.93], [2.23, 11.15, 17.11], [0.0, 2.23, 17.11], [-2.23, 4.46, 17.11], [0.0, 4.46, 19.29], [2.23, 11.15, 19.41], [0.0, 8.92, 22.16], [-2.23, 2.23, 22.28], [-0.04, 8.94, 24.37], [2.16, 8.96, 24.61], [-0.01, 11.11, 24.31], [-1.97, 2.22, 26.81], [0.09, 4.45, 26.72], [-7.91, 9.37, 52.24], [-5.63, 9.26, 53.03], [-4.99, 7.98, 50.79], [0.22, 2.03, 50.57], [-8.08, 9.71, 48.53], [-5.66, 9.33, 48.6], [-4.98, 7.95, 46.49], [0.22, 2.01, 46.49], [-8.09, 9.73, 44.42], [-5.67, 9.37, 44.42], [-4.98, 7.95, 42.34], [0.22, 2.01, 42.34], [-8.09, 9.73, 40.27], [-5.67, 9.37, 40.27], [-4.98, 7.95, 38.2], [0.22, 2.01, 38.19], [-8.09, 9.73, 36.12], [-5.67, 9.37, 36.12], [-4.99, 7.97, 34.01], [0.25, 2.01, 34.05], [-8.04, 9.74, 31.96], [-5.64, 9.34, 31.88], [-4.83, 7.9, 29.83], [0.27, 1.86, 29.8], [-1.67, 5.81, 52.24], [0.62, 5.69, 53.03], [1.25, 4.42, 50.79], [-2.46, 7.38, 50.57], [-1.84, 6.14, 48.53], [0.58, 5.77, 48.6], [1.26, 4.39, 46.49], [-2.45, 7.36, 46.49], [-1.84, 6.17, 44.42], [0.57, 5.8, 44.42], [1.26, 4.39, 42.34], [-2.45, 7.36, 42.34], [-1.84, 6.17, 40.27], [0.57, 5.8, 40.27], [1.26, 4.39, 38.2], [-2.45, 7.36, 38.19], [-1.84, 6.17, 36.12], [0.57, 5.8, 36.12], [1.31, 4.38, 34.08], [-2.46, 7.41, 34.11], [-1.91, 6.22, 32.04], [0.52, 5.85, 32.04], [1.37, 4.07, 30.43], [-2.37, 7.11, 29.89], [-4.35, 11.16, 52.24], [-2.06, 11.04, 53.03], [-1.42, 9.77, 50.79], [-5.13, 12.73, 50.57], [-4.51, 11.49, 48.53], [-2.1, 11.12, 48.6], [-1.41, 9.74, 46.49], [-5.13, 12.72, 46.49], [-4.52, 11.52, 44.42], [-2.11, 11.15, 44.42], [-1.41, 9.74, 42.34], [-5.13, 12.72, 42.34], [-4.52, 11.52, 40.27], [-2.11, 11.15, 40.27], [-1.41, 9.74, 38.2], [-5.13, 12.72, 38.19], [-4.52, 11.52, 36.12], [-2.11, 11.15, 36.12], [-1.43, 9.8, 33.97], [-5.09, 12.69, 34.03], [-4.51, 11.51, 31.91], [-2.09, 11.11, 31.79], [-1.3, 9.44, 29.85], [-5.1, 12.61, 29.75], [1.9, 7.59, 52.24], [-4.73, 16.39, 53.03], [-4.1, 15.12, 50.79], [1.11, 9.17, 50.57], [1.73, 7.93, 48.53], [-4.77, 16.47, 48.6], [-4.09, 15.09, 46.49], [1.11, 9.15, 46.49], [1.72, 7.95, 44.42], [-4.78, 16.5, 44.42], [-4.09, 15.09, 42.34], [1.11, 9.15, 42.34], [1.72, 7.95, 40.27], [-4.78, 16.5, 40.27], [-4.09, 15.09, 38.2], [1.11, 9.15, 38.19], [1.72, 7.95, 36.12], [-4.78, 16.5, 36.12], [-4.07, 15.07, 34.08], [1.09, 9.14, 34.05], [1.7, 7.99, 31.94], [-4.8, 16.54, 32.02], [-3.88, 14.77, 30.4], [1.25, 8.97, 29.74], [-0.78, 12.94, 52.24], [-2.95, 3.91, 53.03], [-2.31, 2.63, 50.79], [-1.57, 14.52, 50.57], [-0.95, 13.28, 48.53], [-2.99, 3.98, 48.6], [-2.3, 2.6, 46.49], [-1.56, 14.5, 46.49], [-0.95, 13.3, 44.42], [-3.0, 4.02, 44.42], [-2.3, 2.6, 42.34], [-1.56, 14.5, 42.34], [-0.95, 13.3, 40.27], [-3.0, 4.02, 40.27], [-2.3, 2.6, 38.2], [-1.56, 14.5, 38.19], [-0.95, 13.3, 36.12], [-3.0, 4.02, 36.12], [-2.29, 2.57, 34.09], [-1.54, 14.49, 34.04], [-1.02, 13.31, 31.92], [-3.05, 4.05, 32.06], [-2.16, 2.25, 30.5], [-1.44, 14.42, 29.77]], "largest_force_eV_per_A": 0.038}, "notes_on_the_results": {"warnings": ["The joined cell has rearranged, moving an atom of H in Rb₂CaH₄ by 2.4 Å, and another search could end elsewhere.", "The crystals have begun to react or mix, and the values include that. These atoms have lost at least half of their shortest bonds to their own crystal, and are bonded to the other: 2 H of Rb₂CaH₄ (from Ca to In)."]}, "run_times": ["structure search with the learned potential PET-MAD and D3 (246 atoms): 517 s on 16 vCPUs (AMD EPYC).", "r²SCAN+rVV10 potentials and edges of a bulk crystal in our DFT code, 2 runs (4 to 7 atoms): 6 to 9 s each on 16 vCPUs (AMD EPYC).", "HSE06 band edges of a bulk crystal in our DFT code, 2 runs (4 to 7 atoms): 7 to 9 s each on 16 vCPUs (AMD EPYC, Intel Xeon).", "r²SCAN+rVV10 relaxation of a slab in our DFT code, 5 runs (120 to 246 atoms): 67 to 919 s each on 16 vCPUs (Intel Xeon).", "r²SCAN+rVV10 single point of a slab in our DFT code, 5 runs (120 to 246 atoms): 76 to 386 s each on 16 vCPUs (Intel Xeon)."]}